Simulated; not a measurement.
{"property": "ideal tensile strength", "host": "W", "host_structure": "bcc", "load": "tension along [1 0 0]", "guest": "Ag on 1 of 16 W sites", "cell": "W15Ag", "series": ["The ideal strength of bcc W in tension along [1 0 0], with a guest on 1 of 16 W sites", "The ideal strength of bcc W in tension along [1 0 0], by its share of Ag on W sites"], "definition": "The crystal is stretched along [1 0 0], which is z, with its atoms and the other five stresses relaxed. The x axis is along [0 1 0]. The guests form an ordered, neutral superlattice, whether or not so much would dissolve. Its planes of guests can set the peak, so a random solution's strength may be quite different. The ideal strength is the first peak of the true stress against the engineering strain, along a path that keeps the cell's periodicity and the symmetry that the load leaves. It is an upper bound for a crystal with no defects, and real ones usually fail far below it.", "method": "r²SCAN, PBEsol and RPBE each relaxed the crystal and followed its own path, in VASP 6.6.1 (a patched build), in a cell of 16 atoms with 432 k-points and Methfessel–Paxton smearing of 0.2 eV. All values are from plane waves to 600 eV and the PAW datasets W_sv_GW and Ag_sv_GW. Stresses were corrected for the basis's Pulay stress. An optimiser of ours relaxed whatever the load's symmetry leaves free, until what was left should change the stress by about 1% or 0.02 GPa, though a point, even the peak, can be some 6% high where the crystal is about to give way. The highest point was then nudged, within that symmetry, and relaxed again more tightly. A fall of under 2% or 0.12 GPa isn't counted as a peak. The peak is the highest calculated point, so its strain can be off by half a step, and its stress can be about 2% low. The runs had no spin, and at the highest stress a start from parallel moments found no lower state. With no load, the cell was also relaxed from a shake, which found nothing over 0.015 eV lower. The pure host's path, on its own usual k-mesh, was tested near its highest stress, and further back if it was unstable there. The test took the phonons by finite displacements (Phonopy), at the 32 wavevectors of a supercell of 32 atoms with 216 k-points, and long waves in every direction from the elastic constants under that stress. It misses instabilities at other wavevectors, and any that has healed by that strain. Wavevectors are in the conventional cell's reciprocal vectors. There is no spin–orbit coupling, zero-point motion or temperature.", "known_errors": "Values of this sort haven't been checked against measurements. In a sample of cases, a finer k-mesh with less smearing moved most peaks by under 1%, but several metals' by up to 7%. Where a curve pauses, the mesh can also decide whether that pause counts as the first peak, and so change the value severalfold. Single points in a second code, our DFT code, on the same structures gave most peak stresses within 2%, and all over 1 GPa within 6%. A metal's first slope is less certain than its peak. In tests of a metal with a guest, the finer mesh moved changes from the pure host of under 20% by up to 2 percentage points, so a smaller change means little.", "peak_stress_GPa": {"r2SCAN": 24.1, "PBEsol": 21.6, "RPBE": 20.0}, "agreement": "The methods span 4.1 GPa, or 19% of their mean size.", "strain_at_the_peak_percent": {"r2SCAN": 16.3, "PBEsol": 12.5, "RPBE": 15.0}, "how_the_path_ends": {"r2SCAN, PBEsol and RPBE": "The stress passes through a smooth peak."}, "earlier_instability": "Whether a distortion that the path forbids sets in earlier wasn't tested. In r²SCAN, in the pure host, no tested phonon or long wave is clearly unstable at a strain of 12.5%, where the stress is 96% of its highest.", "pure_host_peak_stress_on_the_same_k_points_GPa": {"r2SCAN": 32.3, "PBEsol": 29.8, "RPBE": 27.4}, "change_from_the_pure_host_percent": {"r2SCAN": -25.4, "PBEsol": -27.6, "RPBE": -27.1}, "agreement_on_the_change": "The methods agree on the sign. They span 2.2 percentage points, or 8% of their mean size.", "unstrained_crystal": {"space_group": "Pm-3m (221)", "conventional_cell_to_which_the_indices_refer_as_a_mean_over_the_supercell": {"r2SCAN": {"a_ang": 3.172}, "PBEsol": {"a_ang": 3.158}, "RPBE": {"a_ang": 3.202}}, "volume_that_the_guest_adds_good_to_about_1_r2SCAN_ang3": 1.2, "structure_r2SCAN": {"cell_ang": [[0.0, 6.344, 0.0], [6.344, 0.0, 0.0], [0.0, 0.0, -6.344]], "atoms_ang": ["W 1.603 4.741 -4.741", "W 4.741 1.603 -4.741", "W 0.000 0.000 -3.172", "W 1.603 1.603 -1.603", "W 3.172 0.000 0.000", "W 0.000 3.172 0.000", "W 1.603 1.603 -4.741", "W 3.172 3.172 -3.172", "W 4.741 1.603 -1.603", "W 1.603 4.741 -1.603", "W 3.172 3.172 0.000", "W 4.741 4.741 -4.741", "W 0.000 3.172 -3.172", "W 3.172 0.000 -3.172", "W 4.741 4.741 -1.603", "Ag 0.000 0.000 0.000"]}}, "path_r2SCAN": {"columns": ["strain_percent", "stress_GPa", "energy_meV_per_atom", "volume_change_percent", "strain_along_x_percent", "strain_along_y_percent", "the_W–W_bond_that_stretches_most_ang"], "rows": ["0.0 | 0.0 | 0.0 | 0.0 | 0.0 | 0.0 | 3.206", "1.0 | 3.59 | 1.8 | 0.4 | -0.3 | -0.3 | 3.242", "2.5 | 8.48 | 10.8 | 1.0 | -0.7 | -0.7 | 3.297", "5.0 | 15.2 | 40.0 | 1.9 | -1.5 | -1.5 | 3.391", "7.5 | 20.2 | 82.8 | 2.8 | -2.2 | -2.2 | 3.486", "10.0 | 22.8 | 133.9 | 3.3 | -3.1 | -3.1 | 3.583", "12.5 | 23.5 | 187.7 | 3.7 | -4.0 | -4.0 | 3.683", "15.0 | 24.0 | 241.8 | 4.0 | -4.9 | -4.9 | 3.774", "16.3 | 24.1 | 269.4 | 4.1 | -5.4 | -5.4 | 3.814", "17.5 | 24.1 | 295.5 | 4.2 | -5.8 | -5.8 | 3.856", "18.1 | 23.4 | 308.4 | 4.0 | -6.1 | -6.1 | 3.856", "18.8 | 22.5 | 321.1 | 3.9 | -6.5 | -6.5 | 3.86", "20.0 | 19.6 | 344.0 | 3.5 | -7.1 | -7.1 | 3.856"]}, "path_PBEsol_strain_percent_and_stress_GPa": "0.0 0.0; 1.0 3.41; 2.5 8.04; 5.0 14.6; 7.5 19.2; 10.0 21.4; 12.5 21.6; 15.0 21.3; 17.5 20.0", "path_RPBE_strain_percent_and_stress_GPa": "0.0 -0.01; 1.0 3.14; 2.5 7.38; 5.0 13.2; 7.5 17.5; 10.0 19.5; 12.5 19.9; 15.0 20.0; 17.5 19.5", "at_the_highest_stress_r2SCAN": {"space_group": "P4/mmm (123)", "stresses_xx_yy_zz_yz_xz_xy_GPa_tension_positive": [-0.02, -0.02, 24.1, 0.0, 0.0, 0.0], "bonds_in_the_cell_with_their_lengths_unstrained_and_here_ang": ["4 W–W: 3.21 to 3.81", "2 W–Ag: 3.17 to 3.69", "6 W–W: 3.17 to 3.69", "4 W–W: 3.14 to 3.56", "8 W–W: 2.74 to 2.86", "16 W–W: 2.76 to 2.85", "8 W–Ag: 2.78 to 2.85", "4 more sets", "12 W–W: 3.17 to 3.00", "4 W–Ag: 3.17 to 3.00", "8 W–W: 3.21 to 2.99"], "structure": {"cell_ang": [[0.0, 6.002, 0.0], [6.002, 0.0, 0.0], [0.0, 0.0, -7.377]], "atoms_ang": ["W 1.497 4.504 -5.470", "W 4.504 1.497 -5.470", "W 0.000 0.000 -3.688", "W 1.497 1.497 -1.907", "W 3.001 0.000 0.000", "W 0.000 3.001 0.000", "W 1.497 1.497 -5.470", "W 3.001 3.001 -3.688", "W 4.504 1.497 -1.907", "W 1.497 4.504 -1.907", "W 3.001 3.001 0.000", "W 4.504 4.504 -5.470", "W 0.000 3.001 -3.688", "W 3.001 0.000 -3.688", "W 4.504 4.504 -1.907", "Ag 0.000 0.000 0.000"]}}, "run_times": ["r²SCAN relaxation of the crystal, in VASP, 2 runs (1 atoms): 32 to 237 s each on 16 vCPUs (AMD EPYC).", "r²SCAN relaxations of the crystal with its guest, in VASP (16 atoms): 1,723 s on 32 vCPUs (AMD EPYC).", "r²SCAN relaxations along the path, in VASP, 5 runs (16 atoms): 1,313 to 1,917 s each on 32 vCPUs (AMD EPYC).", "r²SCAN relaxations along the path, in VASP, 2 runs (1 atoms): 268 to 558 s each on 16 vCPUs (AMD EPYC, Intel Xeon).", "r²SCAN phonons and stiffness of the unstrained crystal, in VASP (32 atoms): 3,227 s on 32 vCPUs (AMD EPYC).", "r²SCAN phonons and stiffness of the strained crystal, in VASP (32 atoms): 3,021 s on 32 vCPUs (AMD EPYC).", "r²SCAN single point at the peak, and a trial of moments, in VASP (16 atoms): 1,405 s on 32 vCPUs (AMD EPYC).", "PBEsol relaxation of the crystal, in VASP (16 atoms): 188 s on 32 vCPUs (Intel Xeon).", "PBEsol relaxations along the path, in VASP, 2 runs (16 atoms): 1,368 to 1,457 s each on 32 vCPUs (AMD EPYC, Intel Xeon).", "PBEsol relaxation of the crystal, in VASP (1 atoms): 34 s on 16 vCPUs (Intel Xeon).", "PBEsol relaxations along the path, in VASP (1 atoms): 265 s on 16 vCPUs (AMD EPYC).", "RPBE relaxation of the crystal, in VASP (16 atoms): 457 s on 32 vCPUs (AMD EPYC).", "RPBE relaxations along the path, in VASP, 2 runs (16 atoms): 1,318 to 1,528 s each on 32 vCPUs (AMD EPYC).", "RPBE relaxation of the crystal, in VASP (1 atoms): 74 s on 16 vCPUs (AMD EPYC).", "RPBE relaxations along the path, in VASP (1 atoms): 141 s on 16 vCPUs (Intel Xeon)."]}